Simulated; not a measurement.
{"formula": "VPd3Pt4", "space_group": "C2/m", "property": "altermagnetism and spin splitting", "method": {"name": "r²SCAN", "program": "dft", "known_error": "Its classing of a given order agreed with a second analysis for all 137 antiferromagnets in our tests, so it is as sure as the calculated order and structure."}, "notes": ["The values leave out spin–orbit coupling."], "caution": "The crystal's structure or ground state is in some doubt; see the notes after the results.", "structure": {"cell": {"a": 8.742, "b": 3.862, "c": 7.81, "beta": 116.5}, "sites": [["V", "2a", 0, 0, 0], ["Pd", "2c", 0, 0, 0.5], ["Pd", "4i", 0.4991, 0, 0.7581], ["Pt", "4i", 0.2482, 0, 0.3697], ["Pt", "4i", 0.2539, 0, 0.8795]], "relaxed_in": "r²SCAN", "starting_structure": "a guess, made by putting other elements into another crystal's structure, and relaxing or resizing it with learned potentials"}, "values": {"is_altermagnet": false, "largest_spin_moment_within_a_sphere_μB": 0.64}, "ground_state": {"method": "r²SCAN", "program": "dft", "energy_above_hull_meV_per_atom": 1, "magnetic_order": "antiferromagnetic", "kind_of_order_is_decided_in_this_method": false}, "notes_on_the_results": {"notes": ["In the calculated order, spins are opposed in all of the V–V pairs at 3.86 Å and in half at 4.78 Å. The real crystal's pattern can be another.", "It isn't an altermagnet, since a translation takes one spin's atoms to the other's, which makes the two spins' bands the same at every k-point. None of the orders that were searched is one.", "The remaining notes are on the crystal's structure and ground state.", "The magnetic order is undecided, since the lowest states are too close to rank with confidence. DFT often gives a metal weak moments that the real one lacks, so this one's may not be real."]}}